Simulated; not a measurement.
{"material": "Fm-3m GeTe(110) on R-3m Ba₂NF(10-14)", "family": "junctions of semiconductors and insulators", "design": {"substrate": "Ba2NF", "film": "GeTe Fm-3m", "fit": 1}, "method": "One abrupt interface between two stoichiometric slabs in vacuum, at 0 K, with the film strained to the substrate. Indices are on the axes of each space group's standard setting. Each crystal was relaxed beforehand in r²SCAN+rVV10 in VASP. The learned potential PET-MAD ranked its faces and endings, and with D3 chose the arrangement, and but for magnetic metals and some other magnets set the film's thinning and inner displacements and each slab's far face, which DFT holds as they are. r²SCAN+rVV10 in our DFT code (PAW, 480 eV, dipole correction) relaxed up to 6 Å on each side of the interface, and the same atoms of each slab alone, for up to three pairs of endings. The values are those of the pair with the highest work of separation less the cost of its two cuts, which is the potential's less what the bare slabs gain in DFT. Band edges are those of the unstrained bulk crystals in HSE06, plus any spin–orbit shift from r²SCAN in VASP, lined up by the atoms' potentials in each slab's middle, and followed to the interface along any field there.", "check_against_measurements": {"summary": "The valence offsets were compared with published measurements on 103 pairs, whatever face was measured, and the conduction offsets on 40, many of them derived from measured gaps. They were 0.91 and 0.93 eV off (root mean square). Half of the valence offsets were within 0.38 eV, but 19 missed by over 1 eV, and the worst by 3.9 eV. Sorted afterwards, those with a face that is said to be made neutral by a partly filled plane, or with a warning of a field, did no better than predicting no change, and those with a gap of over 6 eV were about 1.2 eV off. The work and the dipole are unchecked. About a fifth of the library was added after this comparison: most of its magnets, ordered alloys and semimetals, every crystal of over 24 atoms, and those with Pr, Nd or a noble gas.", "properties": {"valence offset": {"bar": "missed, with a mean error in a change of 0.92 eV, against a bar of 0.35 and 1.76 for predicting no change", "least_change_taken_as_resolved": "0.95 eV"}, "conduction offset": {"bar": "missed, with a mean error in a change of 0.70 eV, against a bar of 0.35 and 1.42 for predicting no change", "least_change_taken_as_resolved": "0.95 eV"}}}, "known_limit": "Our DFT code often warns that a k-mesh, which is shifted off Γ, lacks the crystal's symmetry. For 107 bulk crystals with that warning, the HSE06 gaps were within 0.1 eV of VASP's. Its effect on the slabs is untested.", "warnings": ["Spin–orbit coupling may close or invert GeTe's gap, which these edges don't allow for, so they may be out by a few tenths of an eV.", "Nothing tests how far the two crystals would react in time, or whether this interface could be grown. Other faces, endings or oxygen contents can give very different values."], "caution": "Some of these results are doubtful; see the notes after them.", "substrate": {"formula": "Ba2NF", "space_group": "R-3m", "lattice_lengths_A": [3.977, 3.977, 19.709], "face": "(10-14)", "cells_in_the_ending": 1, "outer_planes_before_relaxing": "Ba₂NF, Ba₂NF at 2.9 Å", "on_the_relaxed_bare_face": "each element's outermost atom lies at a depth of 0.0 Å for Ba, 0.2 Å for F and 0.4 Å for N", "hse06_gap_eV": 1.84, "r2scan_rvv10_gap_without_spin_orbit_coupling_eV": 1.1, "spin_orbit_coupling_included": true, "bare_ionisation_energy_eV": 2.83, "bare_electron_affinity_eV": 1.0}, "film": {"formula": "GeTe", "space_group": "Fm-3m", "lattice_lengths_A": [5.945, 5.945, 5.945], "face": "(110)", "cells_in_the_ending": 1, "outer_planes_before_relaxing": "GeTe, GeTe at 2.1 Å", "on_the_relaxed_bare_face": "each element's outermost atom lies at a depth of 0.0 Å for Te and 0.3 Å for Ge", "note": "The lattice lengths are the unstrained crystal's, and the bare levels the strained film's.", "hse06_gap_eV": 0.28, "r2scan_rvv10_gap_without_spin_orbit_coupling_eV": 0.12, "spin_orbit_coupling_included": true, "bare_ionisation_energy_eV": 4.54, "bare_electron_affinity_eV": 4.26}, "fit": "4 cells of GeTe(110) on 3 of Ba₂NF(10-14), with [1-10] along [20-2-1], in 95.6 Å² and 184 atoms; the film is strained by +0.3% and −4.7% in the plane and +2.7% along its normal", "values": {"valence_offset_eV": 1.18, "conduction_offset_eV": -0.38, "work_of_separation_J_per_m2": 1.2, "shortest_distance_across_A": 1.87, "interface_dipole_eV": 2.89, "alignment": "straddling (type I), with the lower conduction edge in GeTe and the higher valence edge in GeTe"}, "standard_errors": {}, "definitions": {"valence_offset_eV": "The film's valence edge less the substrate's.", "conduction_offset_eV": "The film's conduction edge less the substrate's.", "work_of_separation_J_per_m2": "The energy to part the interface into two relaxed slabs, with the film still strained.", "shortest_distance_across_A": "The shortest distance between an atom of the substrate and one of the film.", "interface_dipole_eV": "How far joining raises the film's levels against the substrate's, from where a common vacuum level puts them."}, "search": ["the learned potential PET-MAD, with D3's dispersion, relaxed 32 placings, and has a work of separation of 1.29 J/m² for this one", "Ba₂NF ends, before relaxing and in one cell of its face, in Ba₂NF, Ba₂NF at 2.9 Å", "GeTe ends, before relaxing and in one cell of its face, in GeTe, GeTe at 2.1 Å"], "other_endings": [], "bonding": "shortest distance across 1.87 Å (Ge–N, the film's atom first); contacts within 1.17 times their covalent radii and 0.7 Å of both atoms' shortest: Ge–N 2.1 per nm² at 1.87 Å, Te–N 1.0 per nm² at 2.12 Å, Te–Ba 6.3 per nm² at 3.44–3.86 Å, Ge–Ba 3.1 per nm² at 3.71–3.92 Å", "structure": {"cell_A": [[0.0, 8.015, 0.0], [-11.93, 0.0, 0.0], [0.0, 0.0, 57.6]], "symbols": "Ba N F Ba Ba N F Ba Ba N F Ba Ba N F Ba Ba N F Ba Ba N F Ba Ba N F Ba Ba N F Ba Ba N F Ba Ba N F Ba Ba N F Ba Ba N F Ba Ba N F Ba Ba N F Ba Ba N F Ba Ba N F Ba Ba N F Ba Ba N F Ba Ba N F Ba Ba N F Ba Ba N F Ba Ba N F Ba Ba N F Ba Ba N F Ba Ge Te Ge Te Ge Te Ge Te Ge Te Ge Te Ge Te Ge Te Ge Te Ge Te Ge Te Ge Te Ge Te Ge Te Ge Te Ge Te Ge Te Ge Te Ge Te Ge Te Ge Te Ge Te Ge Te Ge Te Ge Te Ge Te Ge Te Ge Te Ge Te Ge Te Ge Te Ge Te Ge Te Ge Te Ge Te Ge Te Ge Te Ge Te Ge Te Ge Te Ge Te Ge Te Ge Te Ge Te", "substrate_atoms": 96, "positions_from_the_learned_potential_A": [[-7.95, 0.51, 6.55], [-5.96, 2.2, 6.9], [-5.95, 6.34, 6.74], [-3.98, 4.15, 6.78], [-5.97, 2.36, 9.44], [-3.98, 4.27, 9.46], [-3.97, 0.23, 9.35], [-5.97, 6.12, 9.57], [-7.95, 4.28, 12.27], [-5.97, 6.17, 12.35], [-5.97, 2.16, 12.35], [-3.98, 0.04, 12.43], [-5.97, 6.25, 15.09], [-3.98, 0.12, 15.17], [-3.98, 4.13, 15.17], [-5.97, 2.01, 15.25], [-7.95, 0.21, 17.91], [-5.97, 2.1, 17.99], [-5.97, 6.1, 17.99], [-3.98, 3.98, 18.07], [-5.97, 2.18, 20.74], [-3.98, 4.07, 20.82], [-3.98, 0.06, 20.82], [-5.97, 5.96, 20.9], [-7.95, 4.12, 23.55], [-5.98, 6.02, 23.75], [-5.97, 2.02, 23.95], [-3.98, 7.91, 23.81], [-5.84, 5.84, 26.45], [-7.9, 7.97, 26.63], [-7.97, 3.76, 26.21], [-5.89, 1.98, 26.82], [-3.97, 0.51, 6.55], [-1.98, 2.2, 6.9], [-1.98, 6.34, 6.74], [-0.01, 4.15, 6.78], [-1.99, 2.36, 9.44], [-0.0, 4.27, 9.46], [-11.93, 0.23, 9.35], [-1.99, 6.12, 9.57], [-3.98, 4.28, 12.27], [-1.99, 6.17, 12.35], [-1.99, 2.16, 12.35], [-0.0, 0.04, 12.43], [-1.99, 6.25, 15.09], [-0.0, 0.12, 15.17], [-0.0, 4.13, 15.17], [-1.99, 2.01, 15.25], [-3.98, 0.21, 17.91], [-1.99, 2.1, 17.99], [-1.99, 6.1, 17.99], [-0.0, 3.98, 18.07], [-1.99, 2.18, 20.74], [-0.0, 4.07, 20.82], [-0.0, 0.06, 20.82], [-1.99, 5.96, 20.9], [-3.98, 4.12, 23.47], [-1.97, 6.02, 23.75], [-1.96, 2.02, 23.94], [-0.02, 7.86, 23.84], [-2.1, 5.84, 26.43], [-3.98, 8.01, 26.34], [-3.97, 3.77, 26.06], [-2.05, 1.96, 26.77], [-11.93, 0.51, 6.55], [-9.94, 2.2, 6.9], [-9.93, 6.34, 6.74], [-7.96, 4.15, 6.78], [-9.95, 2.36, 9.44], [-7.95, 4.27, 9.46], [-7.95, 0.23, 9.35], [-9.94, 6.12, 9.57], [-11.93, 4.28, 12.27], [-9.94, 6.17, 12.35], [-9.94, 2.16, 12.35], [-7.95, 0.04, 12.43], [-9.94, 6.25, 15.09], [-7.95, 0.12, 15.17], [-7.95, 4.13, 15.17], [-9.94, 2.01, 15.25], [-11.93, 0.21, 17.91], [-9.94, 2.1, 17.99], [-9.94, 6.1, 17.99], [-7.95, 3.98, 18.07], [-9.94, 2.18, 20.74], [-7.95, 4.07, 20.82], [-7.95, 0.06, 20.82], [-9.94, 5.96, 20.9], [-11.93, 4.12, 23.54], [-9.93, 6.05, 23.81], [-9.93, 1.98, 23.97], [-7.93, 7.86, 23.85], [-9.94, 5.85, 26.51], [-0.05, 7.97, 26.61], [-11.9, 3.76, 26.21], [-9.94, 1.85, 26.78], [-1.24, 7.94, 50.79], [-9.94, 7.94, 51.05], [-10.11, 1.93, 49.1], [-1.01, 1.93, 48.89], [-1.28, 7.94, 46.54], [-9.98, 7.94, 46.61], [-10.04, 1.92, 44.53], [-1.09, 1.92, 44.53], [-1.09, 7.94, 42.37], [-10.04, 7.94, 42.37], [-10.04, 1.92, 40.22], [-1.09, 1.92, 40.22], [-1.09, 7.94, 38.06], [-10.04, 7.94, 38.06], [-10.04, 1.92, 35.9], [-1.09, 1.92, 35.9], [-1.24, 7.95, 33.92], [-9.97, 7.95, 33.77], [-10.11, 2.03, 31.66], [-0.95, 1.91, 31.46], [-0.33, 7.59, 28.37], [-9.94, 8.0, 29.67], [-7.21, 7.94, 50.79], [-3.97, 7.94, 51.05], [-4.14, 1.93, 49.1], [-6.98, 1.93, 48.89], [-7.25, 7.94, 46.54], [-4.01, 7.94, 46.61], [-4.07, 1.92, 44.53], [-7.06, 1.92, 44.53], [-7.06, 7.94, 42.37], [-4.07, 7.94, 42.37], [-4.07, 1.92, 40.22], [-7.06, 1.92, 40.22], [-7.06, 7.94, 38.06], [-4.07, 7.94, 38.06], [-4.07, 1.92, 35.9], [-7.06, 1.92, 35.9], [-7.19, 7.96, 33.91], [-4.01, 7.92, 33.78], [-4.17, 1.95, 31.44], [-6.95, 1.93, 31.4], [-7.61, 7.6, 28.39], [-3.96, 7.85, 28.5], [-1.24, 3.93, 50.79], [-9.94, 3.93, 51.05], [-10.11, 5.94, 49.1], [-1.01, 5.93, 48.89], [-1.28, 3.93, 46.54], [-9.98, 3.93, 46.61], [-10.04, 5.93, 44.53], [-1.09, 5.93, 44.53], [-1.09, 3.93, 42.37], [-10.04, 3.93, 42.37], [-10.04, 5.93, 40.22], [-1.09, 5.93, 40.22], [-1.09, 3.93, 38.06], [-10.04, 3.93, 38.06], [-10.04, 5.93, 35.9], [-1.09, 5.93, 35.9], [-1.09, 3.93, 33.56], [-9.94, 3.95, 33.8], [-10.11, 5.93, 31.66], [-0.97, 5.97, 31.56], [-1.14, 4.01, 29.7], [-9.88, 3.98, 29.53], [-7.21, 3.93, 50.79], [-3.97, 3.93, 51.05], [-4.14, 5.94, 49.1], [-6.98, 5.93, 48.89], [-7.25, 3.93, 46.54], [-4.01, 3.93, 46.61], [-4.07, 5.93, 44.53], [-7.06, 5.93, 44.53], [-7.06, 3.93, 42.37], [-4.07, 3.93, 42.37], [-4.07, 5.93, 40.22], [-7.06, 5.93, 40.22], [-7.06, 3.93, 38.06], [-4.07, 3.93, 38.06], [-4.07, 5.93, 35.9], [-7.06, 5.93, 35.9], [-7.11, 3.93, 33.58], [-3.97, 3.92, 33.5], [-4.17, 5.94, 31.55], [-6.96, 5.96, 31.56], [-7.16, 4.05, 29.66], [-3.89, 3.92, 29.39]], "relaxed_positions_A": [[-7.95, 0.51, 6.55], [-5.96, 2.2, 6.9], [-5.95, 6.34, 6.74], [-3.98, 4.15, 6.78], [-5.97, 2.36, 9.44], [-3.98, 4.27, 9.46], [-3.97, 0.23, 9.35], [-5.97, 6.12, 9.57], [-7.95, 4.28, 12.27], [-5.97, 6.17, 12.35], [-5.97, 2.16, 12.35], [-3.98, 0.04, 12.43], [-5.97, 6.25, 15.09], [-3.98, 0.12, 15.17], [-3.98, 4.13, 15.17], [-5.97, 2.01, 15.25], [-7.95, 0.21, 17.91], [-5.97, 2.1, 17.99], [-5.97, 6.1, 17.99], [-3.98, 3.98, 18.07], [-5.97, 2.18, 20.74], [-3.98, 4.07, 20.82], [-3.98, 0.06, 20.82], [-5.97, 5.96, 20.9], [-7.97, 4.15, 23.56], [-5.96, 6.03, 23.68], [-5.97, 2.04, 23.86], [-3.98, 7.93, 23.75], [-5.88, 5.9, 26.45], [-7.91, 7.98, 26.53], [-7.95, 3.83, 26.19], [-5.9, 2.02, 26.72], [-3.97, 0.51, 6.55], [-1.98, 2.2, 6.9], [-1.98, 6.34, 6.74], [-0.01, 4.15, 6.78], [-1.99, 2.36, 9.44], [-0.0, 4.27, 9.46], [-11.93, 0.23, 9.35], [-1.99, 6.12, 9.57], [-3.98, 4.28, 12.27], [-1.99, 6.17, 12.35], [-1.99, 2.16, 12.35], [0.0, 0.04, 12.43], [-1.99, 6.25, 15.09], [0.0, 0.12, 15.17], [0.0, 4.13, 15.17], [-1.99, 2.01, 15.25], [-3.98, 0.21, 17.91], [-1.99, 2.1, 17.99], [-1.99, 6.1, 17.99], [0.0, 3.98, 18.07], [-1.99, 2.18, 20.74], [0.0, 4.07, 20.82], [0.0, 0.06, 20.82], [-1.99, 5.96, 20.9], [-3.98, 4.13, 23.48], [-1.98, 6.03, 23.68], [-1.97, 2.04, 23.85], [0.01, 7.9, 23.82], [-2.05, 5.9, 26.42], [-3.98, 8.03, 26.27], [-3.97, 3.85, 26.07], [-2.04, 2.01, 26.67], [-11.93, 0.51, 6.55], [-9.94, 2.2, 6.9], [-9.93, 6.34, 6.74], [-7.96, 4.15, 6.78], [-9.95, 2.36, 9.44], [-7.95, 4.27, 9.46], [-7.95, 0.23, 9.35], [-9.94, 6.12, 9.57], [-11.93, 4.28, 12.27], [-9.94, 6.17, 12.35], [-9.94, 2.16, 12.35], [-7.95, 0.04, 12.43], [-9.94, 6.25, 15.09], [-7.95, 0.12, 15.17], [-7.95, 4.13, 15.17], [-9.94, 2.01, 15.25], [-11.93, 0.21, 17.91], [-9.94, 2.1, 17.99], [-9.94, 6.1, 17.99], [-7.95, 3.98, 18.07], [-9.94, 2.18, 20.74], [-7.95, 4.07, 20.82], [-7.95, 0.06, 20.82], [-9.94, 5.96, 20.9], [-11.9, 4.14, 23.56], [-9.94, 6.08, 23.67], [-9.94, 2.0, 23.87], [-7.94, 7.9, 23.83], [-9.93, 5.98, 26.62], [-0.03, 7.98, 26.52], [-11.93, 3.83, 26.19], [-9.93, 1.89, 26.76], [-1.2, 7.94, 50.77], [-9.89, 7.94, 51.03], [-10.06, 1.93, 49.08], [-0.97, 1.92, 48.87], [-1.24, 7.93, 46.51], [-9.93, 7.93, 46.59], [-9.99, 1.92, 44.51], [-1.05, 1.92, 44.51], [-1.05, 7.93, 42.35], [-9.99, 7.93, 42.35], [-9.99, 1.92, 40.2], [-1.05, 1.92, 40.2], [-1.05, 7.93, 38.04], [-9.99, 7.93, 38.04], [-9.99, 1.92, 35.88], [-1.05, 1.92, 35.88], [-1.24, 7.94, 33.9], [-9.96, 7.94, 33.74], [-10.14, 1.97, 31.62], [-1.0, 1.88, 31.49], [-0.38, 7.87, 28.35], [-9.93, 7.92, 29.57], [-7.16, 7.94, 50.77], [-3.93, 7.94, 51.03], [-4.1, 1.93, 49.08], [-6.93, 1.92, 48.87], [-7.2, 7.93, 46.51], [-3.97, 7.93, 46.59], [-4.03, 1.92, 44.51], [-7.01, 1.92, 44.51], [-7.01, 7.93, 42.35], [-4.03, 7.93, 42.35], [-4.03, 1.92, 40.2], [-7.01, 1.92, 40.2], [-7.01, 7.93, 38.04], [-4.03, 7.93, 38.04], [-4.03, 1.92, 35.88], [-7.01, 1.92, 35.88], [-7.18, 7.94, 33.88], [-4.01, 7.93, 33.77], [-4.2, 1.96, 31.46], [-6.98, 1.91, 31.47], [-7.54, 7.87, 28.36], [-3.94, 7.89, 28.39], [-1.2, 3.93, 50.77], [-9.89, 3.93, 51.03], [-10.06, 5.94, 49.08], [-0.97, 5.93, 48.87], [-1.24, 3.93, 46.51], [-9.93, 3.93, 46.59], [-9.99, 5.93, 44.51], [-1.05, 5.93, 44.51], [-1.05, 3.93, 42.35], [-9.99, 3.93, 42.35], [-9.99, 5.93, 40.2], [-1.05, 5.93, 40.2], [-1.05, 3.93, 38.04], [-9.99, 3.93, 38.04], [-9.99, 5.93, 35.88], [-1.05, 5.93, 35.88], [-1.09, 3.92, 33.53], [-9.95, 3.92, 33.74], [-10.15, 5.9, 31.65], [-1.01, 5.98, 31.51], [-1.13, 3.96, 29.7], [-9.94, 3.95, 29.52], [-7.16, 3.93, 50.77], [-3.93, 3.93, 51.03], [-4.1, 5.94, 49.08], [-6.93, 5.93, 48.87], [-7.2, 3.93, 46.51], [-3.97, 3.93, 46.59], [-4.03, 5.93, 44.51], [-7.01, 5.93, 44.51], [-7.01, 3.93, 42.35], [-4.03, 3.93, 42.35], [-4.03, 5.93, 40.2], [-7.01, 5.93, 40.2], [-7.01, 3.93, 38.04], [-4.03, 3.93, 38.04], [-4.03, 5.93, 35.88], [-7.01, 5.93, 35.88], [-7.1, 3.92, 33.55], [-3.99, 3.91, 33.46], [-4.2, 5.9, 31.52], [-6.98, 5.96, 31.5], [-7.24, 3.97, 29.64], [-3.92, 3.93, 29.44]], "largest_force_eV_per_A": 0.014}, "notes_on_the_results": {"warnings": ["The joined cell has rearranged, moving an atom of Ge in GeTe by 1.2 Å, and another search could end elsewhere."]}, "run_times": ["structure search with the learned potential PET-MAD and D3 (184 atoms): 216 s on 16 vCPUs (Intel Xeon).", "r²SCAN+rVV10 potentials and edges of a bulk crystal in our DFT code, 2 runs (2 to 4 atoms): 3 to 5 s each on 16 vCPUs (AMD EPYC).", "HSE06 band edges of a bulk crystal in our DFT code, 2 runs (2 to 4 atoms): 5 s each on 16 vCPUs (AMD EPYC).", "r²SCAN+rVV10 relaxation of a slab in our DFT code, 3 runs (88 to 184 atoms): 86 to 1,692 s each on 16 vCPUs (AMD EPYC).", "r²SCAN+rVV10 single point of a slab in our DFT code, 3 runs (88 to 184 atoms): 56 to 543 s each on 16 vCPUs (AMD EPYC)."]}